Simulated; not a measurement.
{"material": "I-42d CuAlSe₂(110) on F-43m ZnSe(110)", "family": "junctions of semiconductors and insulators", "design": {"substrate": "ZnSe", "film": "CuAlSe2", "fit": 1}, "method": "One abrupt interface between two stoichiometric slabs in vacuum, at 0 K, with the film strained to the substrate. Indices are on the axes of each space group's standard setting. Each crystal was relaxed beforehand in r²SCAN+rVV10 in VASP. The learned potential PET-MAD ranked its faces and endings, and with D3 chose the arrangement, and but for magnetic metals and some other magnets set the film's thinning and inner displacements and each slab's far face, which DFT holds as they are. r²SCAN+rVV10 in our DFT code (PAW, 480 eV, dipole correction) relaxed up to 6 Å on each side of the interface, and the same atoms of each slab alone, for up to three pairs of endings. The values are those of the pair with the highest work of separation less the cost of its two cuts, which is the potential's less what the bare slabs gain in DFT. Band edges are those of the unstrained bulk crystals in HSE06, plus any spin–orbit shift from r²SCAN in VASP, lined up by the atoms' potentials in each slab's middle, and followed to the interface along any field there.", "check_against_measurements": {"summary": "The valence offsets were compared with published measurements on 103 pairs, whatever face was measured, and the conduction offsets on 40, many of them derived from measured gaps. They were 0.91 and 0.93 eV off (root mean square). Half of the valence offsets were within 0.38 eV, but 19 missed by over 1 eV, and the worst by 3.9 eV. Sorted afterwards, those with a face that is said to be made neutral by a partly filled plane, or with a warning of a field, did no better than predicting no change, and those with a gap of over 6 eV were about 1.2 eV off. The work and the dipole are unchecked. About a fifth of the library was added after this comparison: most of its magnets, ordered alloys and semimetals, every crystal of over 24 atoms, and those with Pr, Nd or a noble gas.", "properties": {"valence offset": {"bar": "missed, with a mean error in a change of 0.92 eV, against a bar of 0.35 and 1.76 for predicting no change", "least_change_taken_as_resolved": "0.95 eV"}, "conduction offset": {"bar": "missed, with a mean error in a change of 0.70 eV, against a bar of 0.35 and 1.42 for predicting no change", "least_change_taken_as_resolved": "0.95 eV"}}}, "known_limit": "Our DFT code often warns that a k-mesh, which is shifted off Γ, lacks the crystal's symmetry. For 107 bulk crystals with that warning, the HSE06 gaps were within 0.1 eV of VASP's. Its effect on the slabs is untested.", "warnings": ["Nothing tests how far the two crystals would react in time, or whether this interface could be grown. Other faces, endings or oxygen contents can give very different values."], "substrate": {"formula": "ZnSe", "space_group": "F-43m", "lattice_lengths_A": [5.645, 5.645, 5.645], "face": "(110)", "cells_in_the_ending": 1, "outer_planes_before_relaxing": "ZnSe, ZnSe at 2.0 Å", "on_the_relaxed_bare_face": "each element's outermost atom lies at a depth of 0.0 Å for Se and 0.6 Å for Zn", "hse06_gap_eV": 2.34, "r2scan_rvv10_gap_without_spin_orbit_coupling_eV": 1.87, "spin_orbit_coupling_included": true, "bare_ionisation_energy_eV": 6.18, "bare_electron_affinity_eV": 3.84}, "film": {"formula": "CuAlSe2", "space_group": "I-42d", "lattice_lengths_A": [5.575, 5.575, 11.013], "face": "(110)", "cells_in_the_ending": 1, "outer_planes_before_relaxing": "CuAlSe₂, CuAlSe₂ at 2.0 Å", "on_the_relaxed_bare_face": "each element's outermost atom lies at a depth of 0.0 Å for Se, 0.9 Å for Cu and 1.0 Å for Al", "note": "The lattice lengths are the unstrained crystal's, and the bare levels the strained film's.", "hse06_gap_eV": 2.31, "r2scan_rvv10_gap_without_spin_orbit_coupling_eV": 1.52, "spin_orbit_coupling_included": true, "bare_ionisation_energy_eV": 6.03, "bare_electron_affinity_eV": 3.72}, "fit": "1 cell of CuAlSe₂(110) on 2 of ZnSe(110), with [1-1-1] along [1-1-2], in 45.1 Å² and 88 atoms; the film is strained by +2.5% and +1.2% in the plane and −1.5% along its normal", "values": {"valence_offset_eV": 0.37, "conduction_offset_eV": 0.33, "work_of_separation_J_per_m2": 1.11, "shortest_distance_across_A": 2.39, "interface_dipole_eV": 0.22, "alignment": "staggered (type II), with the lower conduction edge in ZnSe and the higher valence edge in CuAlSe₂"}, "standard_errors": {}, "definitions": {"valence_offset_eV": "The film's valence edge less the substrate's.", "conduction_offset_eV": "The film's conduction edge less the substrate's.", "work_of_separation_J_per_m2": "The energy to part the interface into two relaxed slabs, with the film still strained.", "shortest_distance_across_A": "The shortest distance between an atom of the substrate and one of the film.", "interface_dipole_eV": "How far joining raises the film's levels against the substrate's, from where a common vacuum level puts them."}, "search": ["the learned potential PET-MAD, with D3's dispersion, relaxed 32 placings, and has a work of separation of 1.12 J/m² for this one", "ZnSe ends, before relaxing and in one cell of its face, in ZnSe, ZnSe at 2.0 Å", "CuAlSe₂ ends, before relaxing and in one cell of its face, in CuAlSe₂, CuAlSe₂ at 2.0 Å"], "other_endings": [], "bonding": "shortest distance across 2.39 Å (Cu–Se, the film's atom first); contacts within 1.17 times their covalent radii and 0.7 Å of both atoms' shortest: Cu–Se 2.2 per nm² at 2.39 Å, Se–Zn 4.4 per nm² at 2.42–2.50 Å, Al–Se 2.2 per nm² at 2.43 Å", "structure": {"cell_A": [[3.991, 5.645, 0.0], [-3.991, 5.645, 0.0], [0.0, 0.0, 56.0]], "symbols": "Zn Se Zn Se Zn Se Zn Se Zn Se Zn Se Zn Se Zn Se Zn Se Zn Se Zn Se Zn Se Zn Se Zn Se Zn Se Zn Se Zn Se Zn Se Zn Se Zn Se Se Cu Al Se Se Cu Al Se Se Cu Al Se Se Cu Al Se Se Cu Al Se Se Cu Al Se Se Cu Al Se Se Cu Al Se Se Cu Al Se Se Cu Al Se Se Cu Al Se Se Cu Al Se", "substrate_atoms": 40, "positions_from_the_learned_potential_A": [[1.99, 3.24, 7.77], [-0.0, 10.0, 7.14], [0.0, 11.28, 9.21], [-2.0, 7.05, 9.31], [2.0, 2.83, 11.31], [0.0, 4.25, 11.26], [0.0, 0.0, 13.27], [-2.0, 7.06, 13.27], [2.0, 2.82, 15.27], [0.0, 4.23, 15.27], [0.0, 0.0, 17.27], [-2.0, 7.06, 17.27], [2.0, 2.82, 19.26], [0.0, 4.23, 19.26], [-3.99, 5.64, 21.25], [-1.99, 7.05, 21.25], [-2.0, 8.43, 23.25], [0.02, 4.23, 23.23], [-3.92, 5.69, 25.2], [-1.98, 7.1, 25.26], [-2.0, 3.24, 7.77], [-0.0, 4.36, 7.14], [0.0, 5.63, 9.21], [2.0, 7.05, 9.31], [-1.99, 2.83, 11.31], [0.0, 9.9, 11.26], [0.0, 5.64, 13.27], [2.0, 7.06, 13.27], [2.0, 8.47, 15.27], [-0.0, 9.88, 15.27], [0.0, 5.64, 17.27], [2.0, 7.06, 17.27], [2.0, 8.47, 19.26], [-0.0, 9.88, 19.26], [-0.0, 5.65, 21.24], [2.0, 7.06, 21.27], [-1.99, 2.86, 23.23], [-0.01, 9.88, 23.26], [-0.08, 5.62, 25.23], [1.98, 7.05, 25.25], [2.0, 6.99, 48.86], [-0.07, 0.41, 47.91], [0.15, 6.11, 47.82], [-1.94, 7.06, 48.49], [-0.1, 4.08, 46.63], [1.85, 8.09, 46.77], [1.95, 2.82, 46.59], [0.01, 9.77, 46.55], [-2.01, 7.02, 44.63], [-0.02, 5.62, 44.77], [0.03, 11.25, 44.67], [2.01, 6.97, 44.63], [0.01, 9.84, 42.72], [1.99, 2.82, 42.71], [1.99, 8.45, 42.71], [-0.02, 4.2, 42.71], [1.98, 7.02, 40.77], [3.98, 5.64, 40.78], [-0.01, 5.63, 40.77], [-1.99, 7.02, 40.77], [0.01, 4.2, 38.84], [1.99, 8.47, 38.83], [-2.0, 8.45, 38.83], [-0.02, 9.85, 38.83], [-2.02, 7.02, 36.89], [-0.01, 5.64, 36.89], [-0.01, 11.27, 36.89], [2.0, 7.02, 36.88], [0.01, 9.84, 34.95], [1.99, 2.82, 34.95], [1.99, 8.45, 34.95], [-0.02, 4.2, 34.94], [1.98, 7.02, 33.01], [3.98, 5.64, 33.01], [-0.01, 5.63, 33.0], [-1.99, 7.02, 33.0], [0.01, 4.2, 31.09], [1.99, 8.46, 31.06], [1.99, 2.82, 31.08], [-0.02, 9.84, 31.06], [-2.0, 7.02, 29.15], [-0.01, 5.63, 29.14], [0.0, 0.01, 29.14], [2.0, 7.02, 29.11], [0.01, 9.83, 27.21], [1.94, 2.82, 27.21], [-1.91, 2.85, 27.19], [0.0, 4.22, 27.21]], "relaxed_positions_A": [[1.99, 3.24, 7.77], [-0.0, 10.0, 7.14], [0.0, 11.28, 9.21], [-2.0, 7.05, 9.31], [2.0, 2.83, 11.31], [0.0, 4.25, 11.26], [0.0, 0.0, 13.27], [-2.0, 7.06, 13.27], [2.0, 2.82, 15.27], [0.0, 4.23, 15.27], [0.0, 0.0, 17.27], [-2.0, 7.06, 17.27], [2.0, 2.82, 19.26], [0.0, 4.23, 19.26], [-3.99, 5.65, 21.25], [-1.99, 7.05, 21.24], [-2.0, 8.44, 23.25], [0.02, 4.24, 23.23], [-3.92, 5.68, 25.22], [-1.98, 7.1, 25.26], [-2.0, 3.24, 7.77], [-0.0, 4.36, 7.14], [0.0, 5.63, 9.21], [2.0, 7.05, 9.31], [-1.99, 2.83, 11.31], [0.0, 9.9, 11.26], [0.0, 5.64, 13.27], [2.0, 7.06, 13.27], [2.0, 8.47, 15.27], [0.0, 9.88, 15.27], [0.0, 5.64, 17.27], [2.0, 7.06, 17.27], [2.0, 8.47, 19.26], [0.0, 9.88, 19.26], [-0.0, 5.65, 21.25], [2.0, 7.06, 21.26], [-1.99, 2.86, 23.23], [-0.01, 9.88, 23.25], [-0.09, 5.62, 25.24], [1.98, 7.05, 25.25], [2.01, 6.99, 48.88], [-0.07, 0.41, 47.93], [0.15, 6.12, 47.83], [-1.93, 7.06, 48.5], [-0.1, 4.08, 46.64], [1.86, 8.09, 46.79], [1.95, 2.83, 46.6], [0.01, 9.77, 46.57], [-2.01, 7.03, 44.65], [-0.02, 5.62, 44.78], [0.03, 11.25, 44.68], [2.02, 6.97, 44.64], [0.01, 9.84, 42.73], [1.99, 2.82, 42.72], [2.0, 8.45, 42.73], [-0.02, 4.2, 42.72], [1.98, 7.02, 40.79], [3.99, 5.64, 40.79], [-0.0, 5.63, 40.78], [-1.98, 7.02, 40.78], [0.01, 4.2, 38.85], [1.99, 8.47, 38.84], [-1.99, 8.45, 38.84], [-0.02, 9.85, 38.84], [-2.01, 7.02, 36.9], [-0.0, 5.64, 36.91], [-0.0, 11.28, 36.9], [2.01, 7.02, 36.9], [0.01, 9.84, 34.97], [1.99, 2.82, 34.96], [2.0, 8.45, 34.96], [-0.02, 4.2, 34.96], [1.98, 7.02, 33.02], [3.99, 5.64, 33.02], [-0.0, 5.63, 33.02], [-1.98, 7.02, 33.01], [0.01, 4.2, 31.09], [1.99, 8.46, 31.07], [1.99, 2.81, 31.09], [-0.01, 9.85, 31.07], [-2.0, 7.02, 29.16], [-0.01, 5.63, 29.15], [0.0, 0.01, 29.15], [1.99, 7.02, 29.12], [0.01, 9.82, 27.22], [1.95, 2.82, 27.22], [-1.91, 2.84, 27.21], [0.01, 4.22, 27.22]], "largest_force_eV_per_A": 0.021}, "run_times": ["structure search with the learned potential PET-MAD and D3 (88 atoms): 135 s on 16 vCPUs (AMD EPYC).", "r²SCAN+rVV10 potentials and edges of a bulk crystal in our DFT code, 2 runs (2 to 8 atoms): 5 to 7 s each on 16 vCPUs (AMD EPYC, Intel Xeon).", "HSE06 band edges of a bulk crystal in our DFT code, 2 runs (2 to 8 atoms): 6 to 10 s each on 16 vCPUs (AMD EPYC).", "r²SCAN+rVV10 relaxation of a slab in our DFT code, 3 runs (40 to 88 atoms): 33 to 285 s each on 16 vCPUs (AMD EPYC, Intel Xeon).", "r²SCAN+rVV10 single point of a slab in our DFT code, 3 runs (40 to 88 atoms): 39 to 204 s each on 16 vCPUs (AMD EPYC)."]}